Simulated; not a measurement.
{"series": "Reactions with BCl3 in the gas: addition, by its B–Cl, at a precursor's (CH3)3CN", "what_changes": "the precursor, which may be a fragment of one or the product of its earlier exchanges, and may never have been made", "about": "These values are gathered from the members' own records, and the series may have further members that aren't given here. A pair of members is compared in the methods that have both. The methods disagree on it if two put it in opposite orders, each by more than any stated margin, and it's otherwise too close to tell if one is within that margin. Signs are counted likewise. A percentage is null where the mean size is within the margin. Agreement between methods doesn't show that they're right.", "quantities": [{"quantity": "the reaction's enthalpy at 298 K, in kJ/mol", "methods_and_checks": ["Single points in def2-TZVPD in PySCF, on ωB97X-D3(BJ) structures (or in a few cases ωB97X-V's) that the learned potential OrbMol-v2 proposed, with harmonic thermal terms. Each is one reaction of free molecules in the gas, which was listed by rule, and the pair may react faster in another way. Against measurements on small molecules, ωB97M-V missed three of our five marks. Its reaction enthalpies are off by 7 kJ/mol on average (8%) in 27 cases with no transition metal, which passed, and by 20 (24%) in 14 with one, which missed. Its 16 rates of abstraction are off threefold on average, which passed. Its 12 other rates are off twentyfold, and their changes between like cases by 106%, which missed. The worst are its only two of transition metals: Ti(NMe2)4 with NH3 is ten million times too slow, for no known reason, and Fe(CO)4 with H2, which changes spin, 20,000 times too fast. Its 20 activation energies are off by 7 kJ/mol (42%), which missed. In that order CCSD(T), which lacks that Ti case, is off by 6%, 16%, elevenfold, eightfold and 21%. Four more cases have no calculated rate. Nearly all the rates are of silanes and germanes, and none is of Mo, W, Ru, Rh or Ir, nor of an exchange between centres, a silylation, an addition to an oxo or a transfer of O."], "members": [{"member": "Mo((CH3)3CN)2Cl2 + BCl3 → Mo(BCl2NC(CH3)3)((CH3)3CN)Cl3", "note": "Its own record has doubts.", "ωB97M-V": -63.9, "PW6B95-D3(BJ)": -66.9, "PBE0-D3(BJ)": -65.4, "r²SCAN-D4": -64.3}, {"member": "Nb((CH3)3CN)(N(CH3)2)3 + BCl3 → Nb(BCl2NC(CH3)3)(N(CH3)2)3Cl", "note": "Its own record has doubts.", "ωB97M-V": -153.2, "PW6B95-D3(BJ)": -157.5, "PBE0-D3(BJ)": -145.3, "r²SCAN-D4": -151.6}, {"member": "Ta((CH3)3CN)(N(CH3)2)3 + BCl3 → Ta(BCl2NC(CH3)3)(N(CH3)2)3Cl", "note": "Its own record has doubts.", "ωB97M-V": -182.1, "PW6B95-D3(BJ)": -183.3, "PBE0-D3(BJ)": -170.3, "r²SCAN-D4": -173.3}], "agreement": {"margin": 4.0, "all methods": {"on_each_member's_sign": {"agree": 3, "disagree": 0}, "on_each_pair's_order": {"agree": 3, "disagree": 0}}, "PW6B95-D3(BJ) against ωB97M-V": {"on_each_member's_sign": {"agree": 3, "disagree": 0}, "on_each_pair's_order": {"agree": 3, "disagree": 0}, "mean_difference": -2.83, "mean_absolute_difference_as_percent_of_the_mean_size": 2.1, "mean_absolute_difference_in_changes_between_members_as_percent_of_their_mean_size": 2.6}, "PBE0-D3(BJ) against ωB97M-V": {"on_each_member's_sign": {"agree": 3, "disagree": 0}, "on_each_pair's_order": {"agree": 3, "disagree": 0}, "mean_difference": 6.07, "mean_absolute_difference_as_percent_of_the_mean_size": 5.3, "mean_absolute_difference_in_changes_between_members_as_percent_of_their_mean_size": 11.3}, "r²SCAN-D4 against ωB97M-V": {"on_each_member's_sign": {"agree": 3, "disagree": 0}, "on_each_pair's_order": {"agree": 3, "disagree": 0}, "mean_difference": 3.33, "mean_absolute_difference_as_percent_of_the_mean_size": 2.7, "mean_absolute_difference_in_changes_between_members_as_percent_of_their_mean_size": 7.8}}}, {"quantity": "the enthalpy of the fastest path's highest saddle over the free reactants at 298 K, in kJ/mol", "methods_and_checks": ["Single points in def2-TZVPD in PySCF, on ωB97X-D3(BJ) structures (or in a few cases ωB97X-V's) that the learned potential OrbMol-v2 proposed, with harmonic thermal terms. Each is one reaction of free molecules in the gas, which was listed by rule, and the pair may react faster in another way. Against measurements on small molecules, ωB97M-V missed three of our five marks. Its reaction enthalpies are off by 7 kJ/mol on average (8%) in 27 cases with no transition metal, which passed, and by 20 (24%) in 14 with one, which missed. Its 16 rates of abstraction are off threefold on average, which passed. Its 12 other rates are off twentyfold, and their changes between like cases by 106%, which missed. The worst are its only two of transition metals: Ti(NMe2)4 with NH3 is ten million times too slow, for no known reason, and Fe(CO)4 with H2, which changes spin, 20,000 times too fast. Its 20 activation energies are off by 7 kJ/mol (42%), which missed. In that order CCSD(T), which lacks that Ti case, is off by 6%, 16%, elevenfold, eightfold and 21%. Four more cases have no calculated rate. Nearly all the rates are of silanes and germanes, and none is of Mo, W, Ru, Rh or Ir, nor of an exchange between centres, a silylation, an addition to an oxo or a transfer of O."], "members": [{"member": "Mo((CH3)3CN)2Cl2 + BCl3 → Mo(BCl2NC(CH3)3)((CH3)3CN)Cl3", "note": "Its own record has doubts.", "ωB97M-V": 9.8, "PW6B95-D3(BJ)": 3.3, "PBE0-D3(BJ)": 8.4, "r²SCAN-D4": 10.2}, {"member": "Nb((CH3)3CN)(N(CH3)2)3 + BCl3 → Nb(BCl2NC(CH3)3)(N(CH3)2)3Cl", "note": "Its own record has doubts.", "ωB97M-V": -8.5, "PW6B95-D3(BJ)": -7.0, "PBE0-D3(BJ)": -5.5, "r²SCAN-D4": -5.3}, {"member": "Ta((CH3)3CN)(N(CH3)2)3 + BCl3 → Ta(BCl2NC(CH3)3)(N(CH3)2)3Cl", "note": "Its own record has doubts.", "ωB97M-V": -11.4, "PW6B95-D3(BJ)": -9.3, "PBE0-D3(BJ)": -7.1, "r²SCAN-D4": -6.5}], "agreement": {"margin": 4.0, "all methods": {"on_each_member's_sign": {"agree": 2, "disagree": 0, "too_close_to_tell": 1}, "on_each_pair's_order": {"agree": 2, "disagree": 0, "too_close_to_tell": 1}}, "PW6B95-D3(BJ) against ωB97M-V": {"on_each_member's_sign": {"agree": 2, "disagree": 0, "too_close_to_tell": 1}, "on_each_pair's_order": {"agree": 2, "disagree": 0, "too_close_to_tell": 1}, "mean_difference": -0.967, "mean_absolute_difference_as_percent_of_the_mean_size": 34.0, "mean_absolute_difference_in_changes_between_members_as_percent_of_their_mean_size": 40.6}, "PBE0-D3(BJ) against ωB97M-V": {"on_each_member's_sign": {"agree": 3, "disagree": 0}, "on_each_pair's_order": {"agree": 2, "disagree": 0, "too_close_to_tell": 1}, "mean_difference": 1.97, "mean_absolute_difference_as_percent_of_the_mean_size": 29.3, "mean_absolute_difference_in_changes_between_members_as_percent_of_their_mean_size": 26.9}, "r²SCAN-D4 against ωB97M-V": {"on_each_member's_sign": {"agree": 3, "disagree": 0}, "on_each_pair's_order": {"agree": 2, "disagree": 0, "too_close_to_tell": 1}, "mean_difference": 2.83, "mean_absolute_difference_as_percent_of_the_mean_size": 28.6, "mean_absolute_difference_in_changes_between_members_as_percent_of_their_mean_size": 21.2}}}]}